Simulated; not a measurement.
{"series": "The size of C on a site of Al in crystals with a gap, at the charge -1", "what_changes": "the host", "about": "These values are gathered from the members' own records, and the series may have further members that aren't given here. A pair of members is compared in the methods that have both. The methods disagree on it if two put it in opposite orders, each by more than any stated margin, and it's otherwise too close to tell if one is within that margin. Signs are counted likewise. A percentage is null where the mean size is within the margin. Agreement between methods doesn't show that they're right.", "quantities": [{"quantity": "the relaxation volume with the Fermi level tied to the valence band's edge, in Å³", "methods_and_checks": ["Plane-wave PAW DFT, from supercells' stresses, with each method on its own lattice. Against measurements, and as a share of their mean size, HSE06 missed the volumes of 12 dopants in Si, Ge, GaAs and diamond by 20% on average, the pressure shifts of 16 levels in Si, Ge, GaAs and InP by 19%, and the traceless dipoles of 6 defects in Si and diamond by 26%, with every clear sign right. Most of those levels' shifts are largely the band's own. No other host was checked, and so no oxide or nitride."], "members": [{"member": "wurtzite AlN", "HSE06": -5.3, "DD-r²SCAN": -5.1, "r²SCAN": -5.0}, {"member": "α-Al2O3", "HSE06": 1.7, "DD-r²SCAN": 1.5, "r²SCAN": 1.7}], "agreement": {"margin": 0.7, "all methods": {"on_each_member's_sign": {"agree": 2, "disagree": 0}, "on_each_pair's_order": {"agree": 1, "disagree": 0}}, "DD-r²SCAN against HSE06": {"on_each_member's_sign": {"agree": 2, "disagree": 0}, "on_each_pair's_order": {"agree": 1, "disagree": 0}, "mean_difference": 0.0, "mean_absolute_difference_as_percent_of_the_mean_size": 5.7, "mean_absolute_difference_in_changes_between_members_as_percent_of_their_mean_size": 5.7}, "r²SCAN against HSE06": {"on_each_member's_sign": {"agree": 2, "disagree": 0}, "on_each_pair's_order": {"agree": 1, "disagree": 0}, "mean_difference": 0.15, "mean_absolute_difference_as_percent_of_the_mean_size": 4.3, "mean_absolute_difference_in_changes_between_members_as_percent_of_their_mean_size": 4.3}}}]}